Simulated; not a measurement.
{"series": "Diffusion of Ge in place of Ti, with one Ti vacancy, along grain boundaries of TiSi2 (C54)", "what_changes": "the boundary", "about": "These values are gathered from the members' own records, and the series may have further members that aren't given here. A pair of members is compared in the methods that have both. The methods disagree on it if two put it in opposite orders, each by more than any stated margin, and it's otherwise too close to tell if one is within that margin. Signs are counted likewise. A percentage is null where the mean size is within the margin. Agreement between methods doesn't show that they're right.", "quantities": [{"quantity": "migration barrier in the easiest direction, in eV", "methods_and_checks": ["r²SCAN forms and saddles in the DFT code, from a learned potential's search, with the other methods as single points on those structures, scaled to their own lattices. They're at 0 K, with one defect in a small periodic cell. Each migration barrier counts from the lowest state in its own cell, so a boundary that binds the mover can have a higher one than the crystal and still carry more. A migration barrier leaves out the cost of forming the defect. Antisites weren't sought beside a guest, while one of the host's own defects stands for any small group that was found with that atom less or more. Too few measurements could be compared to pass or fail our migration barriers in conducting compounds. The mean error of r²SCAN was 1.56 eV for 3 loosely measured activation energies of guests in films of TiN (205% of their size, with all of ours too high). Such measurements disagree widely, and a film may have open gaps between its grains."], "members": [{"member": "(011) twin boundary", "note": "In the perfect crystal its lowest form is Ge on Si, Si on Ti and an empty site of Ti. For Ge in place of Ti, with one Ti vacancy, at the boundary: its route along [01-1] passes a form with an atom on another element's site, and such routes weren't sought systematically.", "r²SCAN": 2.82, "PBEsol": 2.77, "RPBE": 2.59}, {"member": "(131) twin boundary", "note": "At the boundary its lowest form is Ge on Si and an empty site of Ti, which in r²SCAN is 1.84 eV under the lowest listed one with no antisite. In the perfect crystal its lowest form is Ge on Si, Si on Ti and an empty site of Ti. For Ge in place of Ti, with one Ti vacancy, at the boundary: in this narrow cell it can travel through its periodic image, by a closed row of displaced atoms or by leaving a part of itself behind, which is no lone defect's route. Such forms, and the hops whose proposed paths do so, were set aside. For Ge in place of Ti, with one Ti vacancy, at the boundary: its lowest form has an atom on another element's site, and might come apart. Such forms weren't sought systematically, so other cells may have one that was missed. In r²SCAN, at the relaxations' settings, it lies 0.17 eV under the lowest relaxed form with none, from which its barriers would be that much lower. The relaxed hops of its routes don't pass that form, so its barriers assume equilibrium between the forms, and leaving it may take more. For Ge in place of Ti, with one Ti vacancy, at the boundary: its route along [10-1] passes a form with an atom on another element's site, and such routes weren't sought systematically. At the boundary a lone Ti vacancy's lowest route passes through antisites in r²SCAN. Those weren't sought systematically beside the guest, so the guest's barrier may be too high, and its values don't compare with that vacancy's.", "r²SCAN": 4.06, "PBEsol": 4.23, "RPBE": 3.9}, {"member": "(113) twin boundary", "note": "In the perfect crystal its lowest form is Ge on Si, Si on Ti and an empty site of Ti. At the boundary a lone Ti vacancy's lowest route passes through antisites in r²SCAN. Those weren't sought systematically beside the guest, so the guest's barrier may be too high, and its values don't compare with that vacancy's.", "r²SCAN": 3.42, "PBEsol": 3.81, "RPBE": 3.35}], "agreement": {"margin": 0.05, "all methods": {"on_each_member's_sign": {"agree": 3, "disagree": 0}, "on_each_pair's_order": {"agree": 3, "disagree": 0}}, "PBEsol against r²SCAN": {"on_each_member's_sign": {"agree": 3, "disagree": 0}, "on_each_pair's_order": {"agree": 3, "disagree": 0}, "mean_difference": 0.17, "mean_absolute_difference_as_percent_of_the_mean_size": 5.9, "mean_absolute_difference_in_changes_between_members_as_percent_of_their_mean_size": 35.5}, "RPBE against r²SCAN": {"on_each_member's_sign": {"agree": 3, "disagree": 0}, "on_each_pair's_order": {"agree": 3, "disagree": 0}, "mean_difference": -0.153, "mean_absolute_difference_as_percent_of_the_mean_size": 4.5, "mean_absolute_difference_in_changes_between_members_as_percent_of_their_mean_size": 12.9}}}, {"quantity": "segregation energy of the lowest state, in eV (negative where it's bound)", "methods_and_checks": ["r²SCAN forms and saddles in the DFT code, from a learned potential's search, with the other methods as single points on those structures, scaled to their own lattices. They're at 0 K, with one defect in a small periodic cell. Each migration barrier counts from the lowest state in its own cell, so a boundary that binds the mover can have a higher one than the crystal and still carry more. A migration barrier leaves out the cost of forming the defect. Antisites weren't sought beside a guest, while one of the host's own defects stands for any small group that was found with that atom less or more. Too few measurements could be compared to pass or fail our migration barriers in conducting compounds. The mean error of r²SCAN was 1.56 eV for 3 loosely measured activation energies of guests in films of TiN (205% of their size, with all of ours too high). Such measurements disagree widely, and a film may have open gaps between its grains. "], "members": [{"member": "(011) twin boundary", "note": "In the perfect crystal its lowest form is Ge on Si, Si on Ti and an empty site of Ti. For Ge in place of Ti, with one Ti vacancy, at the boundary: its route along [01-1] passes a form with an atom on another element's site, and such routes weren't sought systematically. For Ge in place of Ti, with one Ti vacancy, in the perfect crystal: its lowest form has an atom on another element's site, and might come apart. Such forms weren't sought systematically, so other cells may have one that was missed. In r²SCAN, at the relaxations' settings, it lies 0.10 eV under the lowest relaxed form with none, from which its barriers would be that much lower. The relaxed hops of its routes don't pass that form, so its barriers assume equilibrium between the forms, and leaving it may take more. For Ge in place of Ti, with one Ti vacancy, in the perfect crystal: its route in any direction passes a form with an atom on another element's site, and such routes weren't sought systematically.", "r²SCAN": -1.34, "PBEsol": -1.23, "RPBE": -1.26}, {"member": "(131) twin boundary", "note": "At the boundary its lowest form is Ge on Si and an empty site of Ti, which in r²SCAN is 1.84 eV under the lowest listed one with no antisite. In the perfect crystal its lowest form is Ge on Si, Si on Ti and an empty site of Ti. For Ge in place of Ti, with one Ti vacancy, at the boundary: in this narrow cell it can travel through its periodic image, by a closed row of displaced atoms or by leaving a part of itself behind, which is no lone defect's route. Such forms, and the hops whose proposed paths do so, were set aside. For Ge in place of Ti, with one Ti vacancy, at the boundary: its lowest form has an atom on another element's site, and might come apart. Such forms weren't sought systematically, so other cells may have one that was missed. In r²SCAN, at the relaxations' settings, it lies 0.17 eV under the lowest relaxed form with none, from which its barriers would be that much lower. The relaxed hops of its routes don't pass that form, so its barriers assume equilibrium between the forms, and leaving it may take more. For Ge in place of Ti, with one Ti vacancy, at the boundary: its route along [10-1] passes a form with an atom on another element's site, and such routes weren't sought systematically. For Ge in place of Ti, with one Ti vacancy, in the perfect crystal: its lowest form has an atom on another element's site, and might come apart. Such forms weren't sought systematically, so other cells may have one that was missed. In r²SCAN, at the relaxations' settings, it lies 0.10 eV under the lowest relaxed form with none, from which its barriers would be that much lower. The relaxed hops of its routes don't pass that form, so its barriers assume equilibrium between the forms, and leaving it may take more. For Ge in place of Ti, with one Ti vacancy, in the perfect crystal: its route in any direction passes a form with an atom on another element's site, and such routes weren't sought systematically. At the boundary a lone Ti vacancy's lowest route passes through antisites in r²SCAN. Those weren't sought systematically beside the guest, so the guest's barrier may be too high, and its values don't compare with that vacancy's.", "r²SCAN": -2.3, "PBEsol": -2.14, "RPBE": -2.11}, {"member": "(113) twin boundary", "note": "In the perfect crystal its lowest form is Ge on Si, Si on Ti and an empty site of Ti. For Ge in place of Ti, with one Ti vacancy, in the perfect crystal: its lowest form has an atom on another element's site, and might come apart. Such forms weren't sought systematically, so other cells may have one that was missed. In r²SCAN, at the relaxations' settings, it lies 0.10 eV under the lowest relaxed form with none, from which its barriers would be that much lower. The relaxed hops of its routes don't pass that form, so its barriers assume equilibrium between the forms, and leaving it may take more. For Ge in place of Ti, with one Ti vacancy, in the perfect crystal: its route in any direction passes a form with an atom on another element's site, and such routes weren't sought systematically. At the boundary a lone Ti vacancy's lowest route passes through antisites in r²SCAN. Those weren't sought systematically beside the guest, so the guest's barrier may be too high, and its values don't compare with that vacancy's.", "r²SCAN": -4.2, "PBEsol": -3.96, "RPBE": -3.73}], "agreement": {"margin": 0.05, "all methods": {"on_each_member's_sign": {"agree": 3, "disagree": 0}, "on_each_pair's_order": {"agree": 3, "disagree": 0}}, "PBEsol against r²SCAN": {"on_each_member's_sign": {"agree": 3, "disagree": 0}, "on_each_pair's_order": {"agree": 3, "disagree": 0}, "mean_difference": 0.17, "mean_absolute_difference_as_percent_of_the_mean_size": 6.5, "mean_absolute_difference_in_changes_between_members_as_percent_of_their_mean_size": 4.5}, "RPBE against r²SCAN": {"on_each_member's_sign": {"agree": 3, "disagree": 0}, "on_each_pair's_order": {"agree": 3, "disagree": 0}, "mean_difference": 0.247, "mean_absolute_difference_as_percent_of_the_mean_size": 9.4, "mean_absolute_difference_in_changes_between_members_as_percent_of_their_mean_size": 13.6}}}, {"quantity": "migration barrier in the easiest direction less the perfect crystal's, in eV", "methods_and_checks": ["r²SCAN forms and saddles in the DFT code, from a learned potential's search, with the other methods as single points on those structures, scaled to their own lattices. They're at 0 K, with one defect in a small periodic cell. Each migration barrier counts from the lowest state in its own cell, so a boundary that binds the mover can have a higher one than the crystal and still carry more. A migration barrier leaves out the cost of forming the defect. Antisites weren't sought beside a guest, while one of the host's own defects stands for any small group that was found with that atom less or more. Too few measurements could be compared to pass or fail our migration barriers in conducting compounds. The mean error of r²SCAN was 1.56 eV for 3 loosely measured activation energies of guests in films of TiN (205% of their size, with all of ours too high). Such measurements disagree widely, and a film may have open gaps between its grains."], "members": [{"member": "(011) twin boundary", "note": "In the perfect crystal its lowest form is Ge on Si, Si on Ti and an empty site of Ti. For Ge in place of Ti, with one Ti vacancy, at the boundary: its route along [01-1] passes a form with an atom on another element's site, and such routes weren't sought systematically. For Ge in place of Ti, with one Ti vacancy, in the perfect crystal: its lowest form has an atom on another element's site, and might come apart. Such forms weren't sought systematically, so other cells may have one that was missed. In r²SCAN, at the relaxations' settings, it lies 0.10 eV under the lowest relaxed form with none, from which its barriers would be that much lower. The relaxed hops of its routes don't pass that form, so its barriers assume equilibrium between the forms, and leaving it may take more. For Ge in place of Ti, with one Ti vacancy, in the perfect crystal: its route in any direction passes a form with an atom on another element's site, and such routes weren't sought systematically.", "r²SCAN": -0.26, "PBEsol": -0.56, "RPBE": -0.36}, {"member": "(131) twin boundary", "note": "At the boundary its lowest form is Ge on Si and an empty site of Ti, which in r²SCAN is 1.84 eV under the lowest listed one with no antisite. In the perfect crystal its lowest form is Ge on Si, Si on Ti and an empty site of Ti. For Ge in place of Ti, with one Ti vacancy, at the boundary: in this narrow cell it can travel through its periodic image, by a closed row of displaced atoms or by leaving a part of itself behind, which is no lone defect's route. Such forms, and the hops whose proposed paths do so, were set aside. For Ge in place of Ti, with one Ti vacancy, at the boundary: its lowest form has an atom on another element's site, and might come apart. Such forms weren't sought systematically, so other cells may have one that was missed. In r²SCAN, at the relaxations' settings, it lies 0.17 eV under the lowest relaxed form with none, from which its barriers would be that much lower. The relaxed hops of its routes don't pass that form, so its barriers assume equilibrium between the forms, and leaving it may take more. For Ge in place of Ti, with one Ti vacancy, at the boundary: its route along [10-1] passes a form with an atom on another element's site, and such routes weren't sought systematically. For Ge in place of Ti, with one Ti vacancy, in the perfect crystal: its lowest form has an atom on another element's site, and might come apart. Such forms weren't sought systematically, so other cells may have one that was missed. In r²SCAN, at the relaxations' settings, it lies 0.10 eV under the lowest relaxed form with none, from which its barriers would be that much lower. The relaxed hops of its routes don't pass that form, so its barriers assume equilibrium between the forms, and leaving it may take more. For Ge in place of Ti, with one Ti vacancy, in the perfect crystal: its route in any direction passes a form with an atom on another element's site, and such routes weren't sought systematically. At the boundary a lone Ti vacancy's lowest route passes through antisites in r²SCAN. Those weren't sought systematically beside the guest, so the guest's barrier may be too high, and its values don't compare with that vacancy's.", "r²SCAN": 0.98, "PBEsol": 0.89, "RPBE": 0.95}, {"member": "(113) twin boundary", "note": "In the perfect crystal its lowest form is Ge on Si, Si on Ti and an empty site of Ti. For Ge in place of Ti, with one Ti vacancy, in the perfect crystal: its lowest form has an atom on another element's site, and might come apart. Such forms weren't sought systematically, so other cells may have one that was missed. In r²SCAN, at the relaxations' settings, it lies 0.10 eV under the lowest relaxed form with none, from which its barriers would be that much lower. The relaxed hops of its routes don't pass that form, so its barriers assume equilibrium between the forms, and leaving it may take more. For Ge in place of Ti, with one Ti vacancy, in the perfect crystal: its route in any direction passes a form with an atom on another element's site, and such routes weren't sought systematically. At the boundary a lone Ti vacancy's lowest route passes through antisites in r²SCAN. Those weren't sought systematically beside the guest, so the guest's barrier may be too high, and its values don't compare with that vacancy's.", "r²SCAN": 0.34, "PBEsol": 0.47, "RPBE": 0.4}], "agreement": {"margin": 0.05, "all methods": {"on_each_member's_sign": {"agree": 3, "disagree": 0}, "on_each_pair's_order": {"agree": 3, "disagree": 0}}, "PBEsol against r²SCAN": {"on_each_member's_sign": {"agree": 3, "disagree": 0}, "on_each_pair's_order": {"agree": 3, "disagree": 0}, "mean_difference": -0.0867, "mean_absolute_difference_as_percent_of_the_mean_size": 32.9, "mean_absolute_difference_in_changes_between_members_as_percent_of_their_mean_size": 34.7}, "RPBE against r²SCAN": {"on_each_member's_sign": {"agree": 3, "disagree": 0}, "on_each_pair's_order": {"agree": 3, "disagree": 0}, "mean_difference": -0.0233, "mean_absolute_difference_as_percent_of_the_mean_size": 12.0, "mean_absolute_difference_in_changes_between_members_as_percent_of_their_mean_size": 12.9}}}, {"quantity": "activation energy of that mover's dilute flux in the easiest direction less the perfect crystal's, in eV (with the segregation energy counted)", "methods_and_checks": ["r²SCAN forms and saddles in the DFT code, from a learned potential's search, with the other methods as single points on those structures, scaled to their own lattices. They're at 0 K, with one defect in a small periodic cell. Each migration barrier counts from the lowest state in its own cell, so a boundary that binds the mover can have a higher one than the crystal and still carry more. A migration barrier leaves out the cost of forming the defect. Antisites weren't sought beside a guest, while one of the host's own defects stands for any small group that was found with that atom less or more. Too few measurements could be compared to pass or fail our migration barriers in conducting compounds. The mean error of r²SCAN was 1.56 eV for 3 loosely measured activation energies of guests in films of TiN (205% of their size, with all of ours too high). Such measurements disagree widely, and a film may have open gaps between its grains. "], "members": [{"member": "(011) twin boundary", "note": "In the perfect crystal its lowest form is Ge on Si, Si on Ti and an empty site of Ti. For Ge in place of Ti, with one Ti vacancy, at the boundary: its route along [01-1] passes a form with an atom on another element's site, and such routes weren't sought systematically. For Ge in place of Ti, with one Ti vacancy, in the perfect crystal: its lowest form has an atom on another element's site, and might come apart. Such forms weren't sought systematically, so other cells may have one that was missed. In r²SCAN, at the relaxations' settings, it lies 0.10 eV under the lowest relaxed form with none, from which its barriers would be that much lower. The relaxed hops of its routes don't pass that form, so its barriers assume equilibrium between the forms, and leaving it may take more. For Ge in place of Ti, with one Ti vacancy, in the perfect crystal: its route in any direction passes a form with an atom on another element's site, and such routes weren't sought systematically.", "r²SCAN": -1.6, "PBEsol": -1.8, "RPBE": -1.62}, {"member": "(131) twin boundary", "note": "At the boundary its lowest form is Ge on Si and an empty site of Ti, which in r²SCAN is 1.84 eV under the lowest listed one with no antisite. In the perfect crystal its lowest form is Ge on Si, Si on Ti and an empty site of Ti. For Ge in place of Ti, with one Ti vacancy, at the boundary: in this narrow cell it can travel through its periodic image, by a closed row of displaced atoms or by leaving a part of itself behind, which is no lone defect's route. Such forms, and the hops whose proposed paths do so, were set aside. For Ge in place of Ti, with one Ti vacancy, at the boundary: its lowest form has an atom on another element's site, and might come apart. Such forms weren't sought systematically, so other cells may have one that was missed. In r²SCAN, at the relaxations' settings, it lies 0.17 eV under the lowest relaxed form with none, from which its barriers would be that much lower. The relaxed hops of its routes don't pass that form, so its barriers assume equilibrium between the forms, and leaving it may take more. For Ge in place of Ti, with one Ti vacancy, at the boundary: its route along [10-1] passes a form with an atom on another element's site, and such routes weren't sought systematically. For Ge in place of Ti, with one Ti vacancy, in the perfect crystal: its lowest form has an atom on another element's site, and might come apart. Such forms weren't sought systematically, so other cells may have one that was missed. In r²SCAN, at the relaxations' settings, it lies 0.10 eV under the lowest relaxed form with none, from which its barriers would be that much lower. The relaxed hops of its routes don't pass that form, so its barriers assume equilibrium between the forms, and leaving it may take more. For Ge in place of Ti, with one Ti vacancy, in the perfect crystal: its route in any direction passes a form with an atom on another element's site, and such routes weren't sought systematically. At the boundary a lone Ti vacancy's lowest route passes through antisites in r²SCAN. Those weren't sought systematically beside the guest, so the guest's barrier may be too high, and its values don't compare with that vacancy's.", "r²SCAN": -1.32, "PBEsol": -1.24, "RPBE": -1.16}, {"member": "(113) twin boundary", "note": "In the perfect crystal its lowest form is Ge on Si, Si on Ti and an empty site of Ti. For Ge in place of Ti, with one Ti vacancy, in the perfect crystal: its lowest form has an atom on another element's site, and might come apart. Such forms weren't sought systematically, so other cells may have one that was missed. In r²SCAN, at the relaxations' settings, it lies 0.10 eV under the lowest relaxed form with none, from which its barriers would be that much lower. The relaxed hops of its routes don't pass that form, so its barriers assume equilibrium between the forms, and leaving it may take more. For Ge in place of Ti, with one Ti vacancy, in the perfect crystal: its route in any direction passes a form with an atom on another element's site, and such routes weren't sought systematically. At the boundary a lone Ti vacancy's lowest route passes through antisites in r²SCAN. Those weren't sought systematically beside the guest, so the guest's barrier may be too high, and its values don't compare with that vacancy's.", "r²SCAN": -3.86, "PBEsol": -3.48, "RPBE": -3.33}], "agreement": {"margin": 0.05, "all methods": {"on_each_member's_sign": {"agree": 3, "disagree": 0}, "on_each_pair's_order": {"agree": 3, "disagree": 0}}, "PBEsol against r²SCAN": {"on_each_member's_sign": {"agree": 3, "disagree": 0}, "on_each_pair's_order": {"agree": 3, "disagree": 0}, "mean_difference": 0.0867, "mean_absolute_difference_as_percent_of_the_mean_size": 9.7, "mean_absolute_difference_in_changes_between_members_as_percent_of_their_mean_size": 22.8}, "RPBE against r²SCAN": {"on_each_member's_sign": {"agree": 3, "disagree": 0}, "on_each_pair's_order": {"agree": 3, "disagree": 0}, "mean_difference": 0.223, "mean_absolute_difference_as_percent_of_the_mean_size": 10.5, "mean_absolute_difference_in_changes_between_members_as_percent_of_their_mean_size": 21.7}}}]}